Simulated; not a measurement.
{"material": "I-42m Cu₂CdGeSe₄(001) on P-4m2 InGaP₂(001) [zincblende (100)]", "family": "junctions of semiconductors and insulators", "design": {"substrate": "InGaP2", "film": "Cu2CdGeSe4", "fit": 1}, "method": "One abrupt interface between two stoichiometric slabs in vacuum, at 0 K, with the film strained to the substrate. Indices are on the axes of each space group's standard setting. Each crystal was relaxed beforehand in r²SCAN+rVV10 in VASP. The learned potential PET-MAD ranked its faces and endings, and with D3 chose the arrangement, and but for magnetic metals and some other magnets set the film's thinning and inner displacements and each slab's far face, which DFT holds as they are. r²SCAN+rVV10 in our DFT code (PAW, 480 eV, dipole correction) relaxed up to 6 Å on each side of the interface, and the same atoms of each slab alone, for up to three pairs of endings. The values are those of the pair with the highest work of separation less the cost of its two cuts, which is the potential's less what the bare slabs gain in DFT. Band edges are those of the unstrained bulk crystals in HSE06, plus any spin–orbit shift from r²SCAN in VASP, lined up by the atoms' potentials in each slab's middle, and followed to the interface along any field there.", "check_against_measurements": {"summary": "The valence offsets were compared with published measurements on 103 pairs, whatever face was measured, and the conduction offsets on 40, many of them derived from measured gaps. They were 0.91 and 0.93 eV off (root mean square). Half of the valence offsets were within 0.38 eV, but 19 missed by over 1 eV, and the worst by 3.9 eV. Sorted afterwards, those with a face that is said to be made neutral by a partly filled plane, or with a warning of a field, did no better than predicting no change, and those with a gap of over 6 eV were about 1.2 eV off. The work and the dipole are unchecked. About a fifth of the library was added after this comparison: most of its magnets, ordered alloys and semimetals, every crystal of over 24 atoms, and those with Pr, Nd or a noble gas.", "properties": {"valence offset": {"bar": "missed, with a mean error in a change of 0.92 eV, against a bar of 0.35 and 1.76 for predicting no change", "least_change_taken_as_resolved": "0.95 eV"}, "conduction offset": {"bar": "missed, with a mean error in a change of 0.70 eV, against a bar of 0.35 and 1.42 for predicting no change", "least_change_taken_as_resolved": "0.95 eV"}}}, "warnings": ["Under this face, InGaP₂'s ordered cell has planes with unlike shares of In and Ga, where a random alloy's are alike. So its bare levels and the values belong to this ordering and ending, and needn't be the alloy's.", "InGaP₂ is a small ordered cell, which stands for a crystal whose mixed atoms are usually disordered. Its gap and band edges may differ from a random one's by a few tenths of an eV.", "Nothing tests how far the two crystals would react in time, or whether this interface could be grown. Other faces, endings or oxygen contents can give very different values."], "caution": "Some of these results are doubtful; see the notes after them.", "substrate": {"formula": "InGaP2", "space_group": "P-4m2", "lattice_lengths_A": [3.985, 3.985, 5.709], "face": "(001)", "cells_in_the_ending": 2, "outer_planes_before_relaxing": "In, P₂ at 1.5 Å, Ga₂ at 2.9 Å", "on_the_relaxed_bare_face": "each element's outermost atom lies at a depth of 0.0 Å for In, 0.3 Å for P and 1.7 Å for Ga", "hse06_gap_eV": 1.78, "r2scan_rvv10_gap_without_spin_orbit_coupling_eV": 1.39, "spin_orbit_coupling_included": true, "bare_ionisation_energy_eV": 4.9, "bare_electron_affinity_eV": 3.12}, "film": {"formula": "Cu2CdGeSe4", "space_group": "I-42m", "lattice_lengths_A": [5.754, 5.754, 11.037], "face": "(001)", "cells_in_the_ending": 1, "outer_planes_before_relaxing": "Cu, Se₂ at 1.3 Å, CdGe at 2.8 Å (the cut goes through a plane of Cu₂, and leaves it partly filled, with Cu)", "on_the_relaxed_bare_face": "each element's outermost atom lies at a depth of 0.0 Å for Cu, 0.1 Å for Se, 1.6 Å for Cd and 1.7 Å for Ge", "note": "The lattice lengths are the unstrained crystal's, and the bare levels the strained film's.", "hse06_gap_eV": 0.83, "r2scan_rvv10_gap_without_spin_orbit_coupling_eV": 0.17, "spin_orbit_coupling_included": true, "bare_ionisation_energy_eV": 5.25, "bare_electron_affinity_eV": 4.43}, "fit": "1 cell of Cu₂CdGeSe₄(001) on 2 of InGaP₂(001), with [100] along [110], in 31.8 Å² and 64 atoms; the film is strained by −2.1% and −2.1% in the plane and +2.9% along its normal", "values": {"valence_offset_eV": -0.71, "conduction_offset_eV": -1.66, "work_of_separation_J_per_m2": 1.5, "shortest_distance_across_A": 2.22, "interface_dipole_eV": -0.36, "alignment": "staggered (type II), with the lower conduction edge in Cu₂CdGeSe₄ and the higher valence edge in InGaP₂"}, "standard_errors": {"work_of_separation_J_per_m2": 0.08, "valence_offset_eV": 0.2, "conduction_offset_eV": 0.2, "interface_dipole_eV": 0.28, "shortest_distance_across_A": 0.01}, "definitions": {"valence_offset_eV": "The film's valence edge less the substrate's.", "conduction_offset_eV": "The film's conduction edge less the substrate's.", "work_of_separation_J_per_m2": "The energy to part the interface into two relaxed slabs, with the film still strained.", "shortest_distance_across_A": "The shortest distance between an atom of the substrate and one of the film.", "interface_dipole_eV": "How far joining raises the film's levels against the substrate's, from where a common vacuum level puts them.", "standard_errors": "Rough allowances for tied endings, a field in a slab, charge in r²SCAN's bands or a semimetal's gap on the k-mesh. They aren't statistical, and leave out the method's own error."}, "search": ["the learned potential PET-MAD, with D3's dispersion, relaxed 32 placings of 2 pairs of endings, and has a work of separation of 1.49 J/m² for this one", "InGaP₂(001) is made neutral by a partly filled outer plane, and ends, before relaxing and in 2 cells of its face, in In, P₂ at 1.5 Å, Ga₂ at 2.9 Å", "Cu₂CdGeSe₄ ends, before relaxing and in one cell of its face, in Cu, Se₂ at 1.3 Å, CdGe at 2.8 Å (the cut goes through a plane of Cu₂, and leaves it partly filled, with Cu)", "InGaP₂'s indices are on its ordered cell's axes, and its (001) is the (100) face of its parent zincblende"], "other_endings": ["in the same DFT with InGaP₂ ending in Ga, P₂ at 1.3 Å, In₂ at 2.9 Å, which ranks 0.08 J/m² behind: valence offset −0.66 eV, conduction offset −1.61 eV, dipole −0.74 eV and work of separation 1.35 J/m², with a bare ionisation energy of 5.33 eV for InGaP₂ and Cu–P nearest across (its joined cell's furthest atom, of Ga, moved 0.33 Å; less sure, for charge in r²SCAN's own bands and a rearranged bare slab)", "another pair of endings ties with the first, in this ranking or in the potential's alone, so its values could have come first"], "bonding": "shortest distance across 2.22 Å (Cu–P, the film's atom first); contacts within 1.17 times their covalent radii and 0.7 Å of both atoms' shortest: Cu–P 6.3 per nm² at 2.22 Å, Se–In 6.3 per nm² at 2.74 Å", "structure": {"cell_A": [[3.985, 3.985, 0.0], [-3.985, 3.985, 0.0], [0.0, 0.0, 57.6]], "symbols": "In P P Ga Ga P P In In P P Ga Ga P P In In P P Ga Ga P P In In P P Ga Ga P P In Cu Se Se Cd Ge Se Se Cu Cu Se Se Cd Ge Se Se Cu Cu Se Se Cd Ge Se Se Cu Cu Se Se Cd Ge Se Se Cu", "substrate_atoms": 32, "positions_from_the_learned_potential_A": [[-0.01, 0.01, 7.2], [-0.0, 5.62, 7.54], [-0.0, 2.36, 7.54], [1.99, 1.99, 8.93], [1.99, 5.98, 8.93], [2.01, 3.98, 10.26], [-2.01, 3.98, 10.26], [0.0, 0.0, 11.81], [0.0, 3.98, 11.81], [0.0, 5.98, 13.36], [0.0, 1.99, 13.36], [1.99, 1.99, 14.66], [-1.99, 1.99, 14.66], [1.99, 3.98, 15.97], [-1.99, 3.98, 15.97], [0.0, 0.0, 17.52], [0.0, 3.98, 17.52], [0.0, 5.98, 19.06], [0.0, 1.99, 19.06], [1.99, 1.99, 20.37], [-1.99, 1.99, 20.37], [1.99, 3.98, 21.68], [-1.99, 3.98, 21.68], [0.0, 0.0, 23.23], [0.0, 3.98, 23.23], [0.01, 5.97, 24.76], [-0.01, 2.0, 24.76], [1.99, 2.0, 26.06], [-1.99, 2.0, 26.1], [2.18, 3.96, 27.39], [-2.18, 4.02, 27.39], [-0.0, 3.98, 28.51], [-0.01, 3.97, 50.4], [-2.23, 4.18, 50.33], [2.21, 3.77, 50.32], [1.98, 5.97, 48.85], [-2.0, 5.97, 48.76], [0.12, 1.99, 47.25], [-0.14, 5.96, 47.25], [3.97, 3.98, 45.95], [-0.01, 3.98, 45.96], [1.98, 4.12, 44.64], [-2.0, 3.82, 44.64], [-2.0, 5.96, 43.11], [1.98, 5.97, 43.12], [0.14, 5.97, 41.58], [-0.16, 1.98, 41.59], [-0.01, 3.98, 40.27], [3.97, 3.98, 40.28], [-2.0, 4.12, 38.96], [1.98, 3.82, 38.96], [1.99, 5.96, 37.43], [-2.0, 5.97, 37.44], [0.14, 1.99, 35.9], [-0.16, 5.97, 35.91], [-0.01, 7.96, 34.61], [-0.01, 3.98, 34.61], [1.98, 4.15, 33.3], [-2.0, 3.81, 33.29], [1.98, 1.99, 31.84], [1.99, 5.97, 31.75], [0.1, 6.08, 30.26], [-0.11, 1.89, 30.26], [0.0, 7.97, 28.69]], "relaxed_positions_A": [[-0.01, 0.01, 7.2], [-0.0, 5.62, 7.54], [-0.0, 2.36, 7.54], [1.99, 1.99, 8.93], [1.99, 5.98, 8.93], [2.01, 3.98, 10.26], [-2.01, 3.98, 10.26], [0.0, 0.0, 11.81], [0.0, 3.98, 11.81], [0.0, 5.98, 13.36], [0.0, 1.99, 13.36], [1.99, 1.99, 14.66], [-1.99, 1.99, 14.66], [1.99, 3.98, 15.97], [-1.99, 3.98, 15.97], [0.0, 0.0, 17.52], [0.0, 3.98, 17.52], [0.0, 5.98, 19.06], [0.0, 1.99, 19.06], [1.99, 1.99, 20.37], [-1.99, 1.99, 20.37], [1.99, 3.98, 21.68], [-1.99, 3.98, 21.68], [0.0, 0.0, 23.23], [0.0, 3.98, 23.23], [0.01, 5.97, 24.77], [-0.01, 2.0, 24.77], [1.99, 1.99, 26.05], [-1.99, 1.99, 26.1], [2.18, 3.95, 27.39], [-2.18, 4.02, 27.39], [-0.0, 3.98, 28.51], [-0.01, 3.97, 50.42], [-2.23, 4.18, 50.35], [2.21, 3.78, 50.35], [1.99, 5.97, 48.87], [-2.0, 5.97, 48.79], [0.13, 2.0, 47.27], [-0.14, 5.97, 47.27], [3.98, 3.98, 45.98], [-0.01, 3.98, 45.98], [1.98, 4.12, 44.67], [-2.0, 3.83, 44.67], [-2.0, 5.97, 43.14], [1.99, 5.97, 43.14], [0.14, 5.97, 41.61], [-0.15, 1.99, 41.61], [-0.01, 3.98, 40.3], [3.98, 3.98, 40.3], [-2.0, 4.12, 38.99], [1.99, 3.83, 38.99], [1.99, 5.97, 37.46], [-2.0, 5.97, 37.46], [0.14, 1.99, 35.93], [-0.15, 5.97, 35.93], [-0.01, 7.96, 34.62], [-0.01, 3.98, 34.62], [1.98, 4.14, 33.33], [-2.0, 3.82, 33.33], [1.99, 1.99, 31.84], [1.99, 5.97, 31.76], [0.1, 6.09, 30.26], [-0.11, 1.88, 30.26], [-0.0, 7.97, 28.68]], "largest_force_eV_per_A": 0.038}, "notes_on_the_results": {"known_limit": "Our DFT code often warns that a k-mesh, which is shifted off Γ, lacks the crystal's symmetry. For 107 bulk crystals with that warning, the HSE06 gaps were within 0.1 eV of VASP's. Its effect on the slabs is untested. ", "warnings": ["InGaP₂'s bare levels, and so the dipole, are those of its partly filled plane, and may be far from a real surface's. So may the line-up, where the crystals hardly bond.", "Cu₂CdGeSe₄'s bare levels, and so the dipole, are those of its partly filled plane, and may be far from a real surface's. So may the line-up, where the crystals hardly bond.", "In r²SCAN's narrower gaps the two crystals' bands overlap, so charge that passes between them may make the offsets too small.", "Alone, the slab of Cu₂CdGeSe₄ has rearranged, moving an atom of Cu by 1.2 Å. Its bare levels are that slab's, and the work is measured against it."]}, "run_times": ["structure search with the learned potential PET-MAD and D3 (64 atoms): 213 s on 16 vCPUs (AMD EPYC).", "r²SCAN+rVV10 potentials and edges of a bulk crystal in our DFT code, 2 runs (4 to 8 atoms): 5 to 15 s each on 16 vCPUs (AMD EPYC).", "HSE06 band edges of a bulk crystal in our DFT code, 2 runs (4 to 8 atoms): 8 to 19 s each on 16 vCPUs (AMD EPYC).", "r²SCAN+rVV10 relaxation of a slab in our DFT code, 5 runs (32 to 64 atoms): 25 to 388 s each on 16 vCPUs (AMD EPYC, Intel Xeon).", "r²SCAN+rVV10 single point of a slab in our DFT code, 5 runs (32 to 64 atoms): 18 to 209 s each on 16 vCPUs (AMD EPYC, Intel Xeon)."]}